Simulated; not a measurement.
{"formula": "RaAsH", "space_group": "R3m", "property": "effective masses", "method": {"name": "r²SCAN+rVV10 without spin–orbit coupling or phonons, as the bare bands' conductivity masses, averaged over each edge's carriers at 300 K", "program": "The DFT code and BoltzTraP2 26.3.1", "known_error": "In our tests against HSE06 with spin–orbit coupling, r²SCAN's mean masses were 8% off for the electrons of 12 semiconductors and 13% off for the holes of nine, which were mostly too light."}, "notes": ["A carrier's mass is the harmonic mean over directions.", "The distance to the next band is the least at one k-point, among the states within 0.1 eV of the edge.", "Spin–orbit coupling on its heavy atoms can change the masses markedly.", "Spin–orbit coupling splits a degenerate valence top, and can make the holes' density-of-states mass lighter.", "Coordinates of k are in the reciprocal axes of the conventional cell.", "The remaining notes are on the crystal's structure and ground state.", "Nearly all the compounds of Ra from which the hull is built are copies of like elements' compounds, so a missing competing phase is likelier than usual.", "The gap in r²SCAN+rVV10 is typically 20 to 30% too narrow, by our tests.", "With spin–orbit coupling a gap in r²SCAN+rVV10 is usually too narrow, so it needn't be nearer the real one than the gap without."], "structure": {"cell": {"a": 5.163, "c": 11.01}, "sites": [["Ra", "3a", 0, 0, 0], ["As", "3a", 0, 0, 0.4964], ["H", "3a", 0, 0, 0.3562]], "relaxed_in": "r²SCAN+rVV10", "starting_structure": "a guess, made by putting other elements into another crystal's structure, with its cell estimated from like compounds, by learned potentials and a fit to DFT's volumes"}, "values": {"electron_mass_mₑ": 0.46, "electron_masses_by_direction_mₑ": {"in the ab plane": 0.52, "along c": 0.38}, "electron_density_of_states_mass_mₑ": 1.1, "effective_density_of_conduction_states_at_300_K_per_cm3": 3.1e+19, "conduction_bottom_at": "zone-boundary point k = (0, 0.5, 1)", "distance_to_the_next_conduction_band_eV": 2.76, "hole_mass_mₑ": 0.52, "hole_masses_by_direction_mₑ": {"in the ab plane": 0.5, "along c": 0.58}, "hole_density_of_states_mass_mₑ": 0.91, "effective_density_of_valence_states_at_300_K_per_cm3": 2.2e+19, "valence_top_at": "Γ", "distance_to_the_next_valence_band_eV": 0.0}, "ground_state": {"method": "r²SCAN+rVV10", "program": "dft", "energy_above_hull_meV_per_atom": 0, "magnetic_order": "none"}, "notes_on_the_results": {"notes": ["Two bands meet at the valence top, to within 5 meV."]}, "run_times": {"this_property": ["r²SCAN+rVV10 single point with band energies, 6 runs (3 atoms, 98 k-points): from 11 s (bands at 77 k-points) to 20 s (bands at 320 k-points) on 4 vCPUs (AMD EPYC), summing to 98 s.", "BoltzTraP2, band interpolation and Boltzmann transport (3 atoms, 3 bands, 667 irreducible k-points): 39 s on 4 vCPUs (AMD EPYC).", "Together these used 9.1 vCPU-minutes."]}}